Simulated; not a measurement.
{"formula": "Sr2YPd9", "space_group": "R-3m", "property": "orbital make-up of the electronic states", "method": {"name": "r²SCAN, with Löwdin's projections of the states", "program": "our DFT code", "known_error": "In our tests on 61 crystals, our DFT code and VASP agreed within 0.05 eV on a centre and 1 point on a share nine times in ten, but another choice of orbitals often changes a share by 10 to 60% of itself, and typically moves a centre by 0.1 eV, or by 0.3 for an early metal's d and 0.7 for a metal's p."}, "notes": ["Our DFT code projects the states on free atoms' orbitals, made orthogonal by Löwdin's method, and our own script averages over energy, so counts and shares are approximate.", "A shell's centre is the mean energy of the middle 80% of its filled states, over all its element's atoms, and its marks are the means around their 10% and 90% points. Its count includes its share of the bonds, so a formally empty shell has one too.", "Energies are from the Fermi level, and states are counted down to −12 eV, or −17 for Y 4d. A shell may have gaps between its marks, so its centre is a mean and needn't be a level. Weight in a distant band can pull a mark far out, and the centre too.", "Densities of states are of both spins, and are converged to about 5%, except beside narrow peaks and in dips. Those at the Fermi level are averaged over about 0.1 eV, so beside a steep edge they take in its tail.", "The rest of the states lies in shells that aren't named, such as most elements' outer s, or in no orbital, as between the atoms. Most metals' empty p shells aren't projected on, so their neighbours' counts and shares take in part of that weight.", "The empty d shell of Sr is projected on for the shares, and not for the counts.", "The d shells of Sr and Y are wide enough to take in part of the neighbours' states, so their weight in the filled states and at the Fermi level can be too high."], "values": {"filled_shells": {"Y 4d": {"electrons_per_atom": 1.6, "centre_eV": -2.57, "lower_mark_eV": -4.3, "upper_mark_eV": -0.6}, "Pd 4d": {"electrons_per_atom": 9.4, "centre_eV": -2.59, "lower_mark_eV": -4.2, "upper_mark_eV": -0.9}}, "states_at_the_fermi_level_per_eV_per_atom": 0.55, "mean_states_per_eV_per_atom_in_ranges_from_the_fermi_level": {"−1.5 to 0 eV": 1.2, "−0.3 to 0 eV": 0.75, "0 to 0.3 eV": 0.41, "0 to 1.5 eV": 0.38}, "shares_at_the_fermi_level_percent": {"Pd 4d": 80, "Sr 4d": 4, "Y 4d": 3, "the rest": 13}, "states_at_the_fermi_level_per_eV_per_atom_of_its_element": {"Sr 4d": 0.12, "Y 4d": 0.23, "Pd 4d": 0.58}}, "structure": {"cell": {"a": 5.36, "c": 27.333}, "sites": [["Sr", "6c", 0, 0, 0.1402], ["Y", "3a", 0, 0, 0], ["Pd", "3b", 0, 0, 0.5], ["Pd", "6c", 0, 0, 0.3328], ["Pd", "18h", 0.1668, 0.8332, 0.4153]], "relaxed_in": "r²SCAN", "starting_structure": "a guess, made by putting other elements into a known structure and scaling its cell"}, "ground_state": {"method": "r²SCAN", "program": "our DFT code", "energy_above_hull_meV_per_atom": 71, "magnetic_order": "none"}, "notes_on_the_results": {"notes": ["Within 1.5 eV of the Fermi level the density of states, per eV and atom and averaged over about 0.1 eV, is highest (2.30) at the lower end of that range. Within 1.5 eV of the Fermi level it is lowest (0.26) at +0.40 eV."]}, "run_times": {"this_property": ["Our DFT code, r²SCAN single point with density of states, 2 runs (12 atoms, 8×8×8 k-mesh, 14×14×14 k-mesh for the density of states): 34 s to 2.0 min each on 16 vCPUs.", "Of these, the runs added for the analysis of the shells (methods run: r²SCAN) used 9.1 vCPU-minutes.", "Of these, the runs added for the analysis of the Fermi level (methods run: r²SCAN) used 33 vCPU-minutes.", "A calculation may also rest on runs that weren't added for it."]}}